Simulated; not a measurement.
{"series": "O replaced by S (1 for each (1×1) cell), on bare (001) faces of the class: oxide", "what_changes": "the material, and with it the slab's cell and thickness", "about": "These values are gathered from the members' own records, and the series may have further members that aren't given here. A pair of members is compared in the methods that have both. The methods disagree on it if two put it in opposite orders, each by more than any stated margin, and it's otherwise too close to tell if one is within that margin. Signs are counted likewise. A percentage is null where the mean size is within the margin. Agreement between methods doesn't show that they're right.", "quantities": [{"quantity": "the mean energy of O(surface) + H₂S(g) → S(surface) + H₂O(g), in eV", "methods_and_checks": [{"for": ["a rearranged form of bare anatase TiO₂(001), at 7.0 per nm²"], "about": "r²SCAN+rVV10, on the lowest structures that a search on learned potentials and DFT's relaxations found. A mean or a change counts from the starting surface. RPBE, rev-vdW-DF2 and HSE06 are single points on the r²SCAN+rVV10 structures and lattice, and of those only rev-vdW-DF2 has dispersion. The cell keeps the untreated lattice, so a modified layer can be strained. Energies have no zero-point, thermal or spin–orbit terms, and none is a barrier. These values haven't been checked against measurements. The starting surface is a rearranged form, which a search with nothing added found below the surface as it was first made."}, {"for": ["bare monoclinic WO₃(001), at 1.8 per nm²"], "about": "r²SCAN+rVV10, on the lowest structures that a search on learned potentials and DFT's relaxations found. A mean or a change counts from the starting surface. RPBE, rev-vdW-DF2 and HSE06 are single points on the r²SCAN+rVV10 structures and lattice, and of those only rev-vdW-DF2 has dispersion. The cell keeps the untreated lattice, so a modified layer can be strained. Energies have no zero-point, thermal or spin–orbit terms, and none is a barrier. These values haven't been checked against measurements."}], "members": [{"member": "a rearranged form of bare anatase TiO₂(001), at 7.0 per nm²", "note": "Back bonds broken in the cell, besides those of the atoms that were exchanged: 1. Added atoms that lie beneath a neighbour: 0. Atoms other than H, N, O, S and halogens that lie over 1.2 Å from the starting places that they best match: 2 Ti (up to 2.6 Å). New bonds among the surface's own atoms: 6 Ti–O. These changes count from the rearranged start. Of the back bonds of the surface as it was first made it breaks fewer (none), so some may only undo that rearrangement.", "r²SCAN+rVV10": -0.03, "RPBE": 0.28, "rev-vdW-DF2": 0.02, "HSE06": 0.1}, {"member": "bare monoclinic WO₃(001), at 1.8 per nm²", "note": "The added atoms lie on the surface, and break none of its back bonds.", "r²SCAN+rVV10": 0.12, "RPBE": 0.2, "rev-vdW-DF2": 0.09, "HSE06": 0.13}], "agreement": {"margin": 0.03, "all methods": {"on_each_member's_sign": {"agree": 1, "disagree": 0, "too_close_to_tell": 1}, "on_each_pair's_order": {"agree": 0, "disagree": 1}}, "RPBE against r²SCAN+rVV10": {"on_each_member's_sign": {"agree": 1, "disagree": 0, "too_close_to_tell": 1}, "on_each_pair's_order": {"agree": 0, "disagree": 1}, "mean_difference": 0.195, "mean_absolute_difference_as_percent_of_the_mean_size": 260.0, "mean_absolute_difference_in_changes_between_members_as_percent_of_their_mean_size": 153.3}, "rev-vdW-DF2 against r²SCAN+rVV10": {"on_each_member's_sign": {"agree": 1, "disagree": 0, "too_close_to_tell": 1}, "on_each_pair's_order": {"agree": 1, "disagree": 0}, "mean_difference": 0.01, "mean_absolute_difference_as_percent_of_the_mean_size": 53.3, "mean_absolute_difference_in_changes_between_members_as_percent_of_their_mean_size": 53.3}, "HSE06 against r²SCAN+rVV10": {"on_each_member's_sign": {"agree": 1, "disagree": 0, "too_close_to_tell": 1}, "on_each_pair's_order": {"agree": 0, "disagree": 0, "too_close_to_tell": 1}, "mean_difference": 0.07, "mean_absolute_difference_as_percent_of_the_mean_size": 93.3, "mean_absolute_difference_in_changes_between_members_as_percent_of_their_mean_size": 80.0}}}, {"quantity": "the rise of the vacuum level over the slab's inside, in eV", "methods_and_checks": [{"for": ["a rearranged form of bare anatase TiO₂(001), at 7.0 per nm²"], "about": "r²SCAN+rVV10, on the lowest structures that a search on learned potentials and DFT's relaxations found. A mean or a change counts from the starting surface. RPBE, rev-vdW-DF2 and HSE06 are single points on the r²SCAN+rVV10 structures and lattice, and of those only rev-vdW-DF2 has dispersion. The cell keeps the untreated lattice, so a modified layer can be strained. Energies have no zero-point, thermal or spin–orbit terms, and none is a barrier. These values haven't been checked against measurements. The starting surface is a rearranged form, which a search with nothing added found below the surface as it was first made. A rebuilt layer's shift of levels depends on the structure that its search ended in, which all the methods share. In 76 such layers a second search moved it by a mean 22% (0.24 eV) in r²SCAN+rVV10, and by up to 2 eV, with a change of sign. It moved 78 plain overlayers' shifts by a mean 4%, and seven of those by 0.05 to 0.5 eV."}, {"for": ["bare monoclinic WO₃(001), at 1.8 per nm²"], "about": "r²SCAN+rVV10, on the lowest structures that a search on learned potentials and DFT's relaxations found. A mean or a change counts from the starting surface. RPBE, rev-vdW-DF2 and HSE06 are single points on the r²SCAN+rVV10 structures and lattice, and of those only rev-vdW-DF2 has dispersion. The cell keeps the untreated lattice, so a modified layer can be strained. Energies have no zero-point, thermal or spin–orbit terms, and none is a barrier. These values haven't been checked against measurements."}], "members": [{"member": "a rearranged form of bare anatase TiO₂(001), at 7.0 per nm²", "r²SCAN+rVV10": 1.1, "RPBE": 1.08, "rev-vdW-DF2": 0.94, "HSE06": 1.16}, {"member": "bare monoclinic WO₃(001), at 1.8 per nm²", "r²SCAN+rVV10": -0.43, "RPBE": -0.37, "rev-vdW-DF2": -0.45, "HSE06": -0.49}], "agreement": {"margin": 0.03, "all methods": {"on_each_member's_sign": {"agree": 2, "disagree": 0}, "on_each_pair's_order": {"agree": 1, "disagree": 0}}, "RPBE against r²SCAN+rVV10": {"on_each_member's_sign": {"agree": 2, "disagree": 0}, "on_each_pair's_order": {"agree": 1, "disagree": 0}, "mean_difference": 0.02, "mean_absolute_difference_as_percent_of_the_mean_size": 5.2, "mean_absolute_difference_in_changes_between_members_as_percent_of_their_mean_size": 5.2}, "rev-vdW-DF2 against r²SCAN+rVV10": {"on_each_member's_sign": {"agree": 2, "disagree": 0}, "on_each_pair's_order": {"agree": 1, "disagree": 0}, "mean_difference": -0.09, "mean_absolute_difference_as_percent_of_the_mean_size": 11.8, "mean_absolute_difference_in_changes_between_members_as_percent_of_their_mean_size": 9.2}, "HSE06 against r²SCAN+rVV10": {"on_each_member's_sign": {"agree": 2, "disagree": 0}, "on_each_pair's_order": {"agree": 1, "disagree": 0}, "mean_difference": 0.0, "mean_absolute_difference_as_percent_of_the_mean_size": 7.8, "mean_absolute_difference_in_changes_between_members_as_percent_of_their_mean_size": 7.8}}}]}